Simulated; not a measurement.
{"formula": "Ti5Ga2Te2", "space_group": "Cmce", "property": "Bader charges", "method": {"name": "r²SCAN, with Bader's analysis of the density", "program": "our DFT code", "known_error": "In our tests on over 100 crystals, our DFT code's and VASP's mean charges of an element differed by 0.01 e in the median, and by about 0.3 e at most, in perchlorates, where our DFT code's match a calculation with all the electrons."}, "notes": ["Sites are numbered by element in the order of the structure's list, and are given only where an element's atoms differ by 0.05 e or more.", "A Bader charge is not an oxidation state: in a salt it's usually smaller, and in an alloy it also counts how the atoms share the space.", "Our own script averages the atoms' charges, and gives any maximum of the density on a bond between two like atoms of a non-metal or metalloid to those atoms.", "Electrons between the atoms, as in an electride, count as an atom's unless the density has a maximum there.", "The values leave out spin–orbit coupling."], "caution": "The crystal's structure or ground state is in some doubt; see the notes after the results.", "structure": {"cell": {"a": 13.723, "b": 6.942, "c": 6.915}, "sites": [["Ti", "4a", 0, 0, 0], ["Ti", "16g", 0.1248, 0.1651, 0.3333], ["Ga", "8f", 0, 0.1312, 0.63], ["Te", "8d", 0.2057, 0, 0]], "relaxed_in": "r²SCAN", "starting_structure": "a guess, made by putting other elements into another crystal's structure, and relaxing or resizing it with learned potentials"}, "values": {"mean_charges_e": {"Ti": 1.15, "Ga": -1.5, "Te": -1.37}, "charges_of_unlike_sites_e": {"Ti1": 1.07, "Ti2": 1.17}, "mean_basin_volumes_Å3": {"Ti": 12.2, "Ga": 21.5, "Te": 30.4}}, "ground_state": {"method": "r²SCAN", "program": "our DFT code", "energy_above_hull_meV_per_atom": 26, "magnetic_order": "antiferromagnetic"}, "notes_on_the_results": {"notes": ["The remaining notes are on the crystal's structure and ground state.", "Only some starts reach its moments, and DFT often gives such a metal moments that the real one lacks, so this one's may not be real."]}, "run_times": {"this_property": ["Our DFT code, r²SCAN single point with Bader charges (18 atoms, 300 k-points, spin-polarised): 2.3 min on 16 vCPUs (AMD EPYC)."]}}